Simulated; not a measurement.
{"material": "F-43m AlAs(110) on P-3m1 HfS₂(0001)", "family": "junctions of semiconductors and insulators", "design": {"substrate": "HfS2", "film": "AlAs", "fit": 1}, "method": "One abrupt interface between two stoichiometric slabs in vacuum, at 0 K, with the film strained to the substrate. Indices are on the axes of each space group's standard setting. Each crystal was relaxed beforehand in r²SCAN+rVV10 in VASP. The learned potential PET-MAD ranked its faces and endings, and with D3 chose the arrangement, and but for magnetic metals and some other magnets set the film's thinning and inner displacements and each slab's far face, which DFT holds as they are. r²SCAN+rVV10 in our DFT code (PAW, 480 eV, dipole correction) relaxed up to 6 Å on each side of the interface, and the same atoms of each slab alone, for up to three pairs of endings. The values are those of the pair with the highest work of separation less the cost of its two cuts, which is the potential's less what the bare slabs gain in DFT. Band edges are those of the unstrained bulk crystals in HSE06, plus any spin–orbit shift from r²SCAN in VASP, lined up by the atoms' potentials in each slab's middle, and followed to the interface along any field there.", "check_against_measurements": {"summary": "The valence offsets were compared with published measurements on 103 pairs, whatever face was measured, and the conduction offsets on 40, many of them derived from measured gaps. They were 0.91 and 0.93 eV off (root mean square). Half of the valence offsets were within 0.38 eV, but 19 missed by over 1 eV, and the worst by 3.9 eV. Sorted afterwards, those with a face that is said to be made neutral by a partly filled plane, or with a warning of a field, did no better than predicting no change, and those with a gap of over 6 eV were about 1.2 eV off. The work and the dipole are unchecked. About a fifth of the library was added after this comparison: most of its magnets, ordered alloys and semimetals, every crystal of over 24 atoms, and those with Pr, Nd or a noble gas.", "properties": {"valence offset": {"bar": "missed, with a mean error in a change of 0.92 eV, against a bar of 0.35 and 1.76 for predicting no change", "least_change_taken_as_resolved": "0.95 eV"}, "conduction offset": {"bar": "missed, with a mean error in a change of 0.70 eV, against a bar of 0.35 and 1.42 for predicting no change", "least_change_taken_as_resolved": "0.95 eV"}}}, "known_limit": "Our DFT code often warns that a k-mesh, which is shifted off Γ, lacks the crystal's symmetry. For 107 bulk crystals with that warning, the HSE06 gaps were within 0.1 eV of VASP's. Its effect on the slabs is untested.", "warnings": ["Nothing tests how far the two crystals would react in time, or whether this interface could be grown. Other faces, endings or oxygen contents can give very different values."], "substrate": {"formula": "HfS2", "space_group": "P-3m1", "lattice_lengths_A": [3.63, 3.63, 5.885], "face": "(0001)", "cells_in_the_ending": 1, "outer_planes_before_relaxing": "S, Hf at 1.4 Å, S at 2.9 Å", "on_the_relaxed_bare_face": "each element's outermost atom lies at a depth of 0.0 Å for S and 1.4 Å for Hf", "hse06_gap_eV": 1.85, "r2scan_rvv10_gap_without_spin_orbit_coupling_eV": 1.33, "spin_orbit_coupling_included": true, "bare_ionisation_energy_eV": 6.81, "bare_electron_affinity_eV": 4.96}, "film": {"formula": "AlAs", "space_group": "F-43m", "lattice_lengths_A": [5.667, 5.667, 5.667], "face": "(110)", "cells_in_the_ending": 1, "outer_planes_before_relaxing": "AlAs, AlAs at 2.0 Å", "on_the_relaxed_bare_face": "each element's outermost atom lies at a depth of 0.0 Å for As and 0.7 Å for Al", "note": "The lattice lengths are the unstrained crystal's, and the bare levels the strained film's.", "hse06_gap_eV": 1.98, "r2scan_rvv10_gap_without_spin_orbit_coupling_eV": 1.76, "spin_orbit_coupling_included": true, "bare_ionisation_energy_eV": 5.75, "bare_electron_affinity_eV": 3.77}, "fit": "5 cells of AlAs(110) on 10 of HfS₂(0001), with [1-1-1] along [5-4-10], in 114.1 Å² and 210 atoms; the film is strained by +5.0% and −4.3% in the plane and −0.9% along its normal", "values": {"valence_offset_eV": 0.93, "conduction_offset_eV": 1.06, "work_of_separation_J_per_m2": 0.21, "shortest_distance_across_A": 3.34, "interface_dipole_eV": -0.13, "alignment": "staggered (type II), with the lower conduction edge in HfS₂ and the higher valence edge in AlAs"}, "standard_errors": {}, "definitions": {"valence_offset_eV": "The film's valence edge less the substrate's.", "conduction_offset_eV": "The film's conduction edge less the substrate's.", "work_of_separation_J_per_m2": "The energy to part the interface into two relaxed slabs, with the film still strained.", "shortest_distance_across_A": "The shortest distance between an atom of the substrate and one of the film.", "interface_dipole_eV": "How far joining raises the film's levels against the substrate's, from where a common vacuum level puts them."}, "search": ["the learned potential PET-MAD, with D3's dispersion, relaxed 32 placings, and has a work of separation of 0.21 J/m² for this one", "HfS₂ ends, before relaxing and in one cell of its face, in S, Hf at 1.4 Å, S at 2.9 Å", "AlAs ends, before relaxing and in one cell of its face, in AlAs, AlAs at 2.0 Å"], "other_endings": [], "bonding": "shortest distance across 3.34 Å (As–S, the film's atom first); contacts within 1.17 times their covalent radii and 0.7 Å of both atoms' shortest: none", "structure": {"cell_A": [[-1.815, 9.431, 0.0], [-10.889, -6.287, 0.0], [0.0, 0.0, 53.76]], "symbols": "S Hf S S Hf S S Hf S S Hf S S Hf S S Hf S S Hf S S Hf S S Hf S S Hf S S Hf S S Hf S S Hf S S Hf S S Hf S S Hf S S Hf S S Hf S S Hf S S Hf S S Hf S S Hf S S Hf S S Hf S S Hf S S Hf S S Hf S S Hf S S Hf S S Hf S S Hf S S Hf S S Hf S S Hf S S Hf S S Hf S S Hf S S Hf S S Hf S S Hf S Al As Al As Al As Al As Al As Al As Al As Al As Al As Al As Al As Al As Al As Al As Al As Al As Al As Al As Al As Al As Al As Al As Al As Al As Al As Al As Al As Al As Al As Al As Al As Al As Al As Al As Al As Al As Al As Al As Al As Al As Al As Al As Al As Al As Al As", "substrate_atoms": 120, "positions_from_the_learned_potential_A": [[-7.26, -2.1, 6.92], [-9.08, -3.16, 8.35], [-9.08, -1.06, 9.79], [-7.26, -2.1, 12.8], [-9.07, -3.14, 14.24], [-9.07, -1.05, 15.67], [-7.26, -2.1, 18.69], [-9.07, -3.14, 20.12], [-9.07, -1.05, 21.56], [-7.3, -2.09, 24.55], [-9.08, -3.13, 26.02], [-9.07, -1.02, 27.47], [-9.08, 1.04, 6.92], [-10.89, -0.01, 8.35], [-10.89, 2.09, 9.79], [-9.07, 1.05, 12.8], [-10.89, -0.0, 14.24], [-10.89, 2.1, 15.67], [-9.07, 1.05, 18.69], [-10.89, -0.0, 20.12], [-10.89, 2.1, 21.56], [-9.1, 1.06, 24.57], [-10.9, 0.01, 26.03], [-10.9, 2.12, 27.47], [-5.45, 7.33, 6.92], [-7.27, 6.27, 8.35], [-5.45, -1.06, 9.79], [-3.63, -2.1, 12.8], [-7.26, 6.29, 14.24], [-5.44, -1.05, 15.67], [-3.63, -2.1, 18.69], [-7.26, 6.29, 20.12], [-5.44, -1.05, 21.56], [-3.64, -2.08, 24.52], [-5.46, -3.14, 25.95], [-5.45, -1.05, 27.37], [-5.45, 1.04, 6.92], [-7.27, -0.01, 8.35], [-7.26, 2.09, 9.79], [-5.44, 1.05, 12.8], [-7.26, -0.0, 14.24], [-7.26, 2.1, 15.67], [-5.44, 1.05, 18.69], [-7.26, -0.0, 20.12], [-7.26, 2.1, 21.56], [-5.45, 1.05, 24.53], [-7.27, 0.01, 25.96], [-7.24, 2.1, 27.4], [-7.26, 4.18, 6.92], [-9.08, 3.13, 8.35], [-9.08, 5.23, 9.79], [-7.26, 4.19, 12.8], [-9.07, 3.14, 14.24], [-9.07, 5.24, 15.67], [-7.26, 4.19, 18.69], [-9.07, 3.14, 20.12], [-9.07, 5.24, 21.56], [-7.28, 4.19, 24.54], [-9.08, 3.16, 26.01], [-7.25, -4.18, 27.45], [-1.82, 1.04, 6.92], [-3.64, -0.01, 8.35], [-3.63, 2.09, 9.79], [-1.81, 1.05, 12.8], [-3.63, -0.0, 14.24], [-3.63, 2.1, 15.67], [-1.81, 1.05, 18.69], [-3.63, -0.0, 20.12], [-3.63, 2.1, 21.56], [-1.81, 1.06, 24.54], [-3.64, 0.01, 25.96], [-3.64, 2.11, 27.42], [-3.63, 4.18, 6.92], [-5.45, 3.13, 8.35], [-5.45, 5.23, 9.79], [-3.63, 4.19, 12.8], [-5.44, 3.14, 14.24], [-5.44, 5.24, 15.67], [-3.63, 4.19, 18.69], [-5.44, 3.14, 20.12], [-5.44, 5.24, 21.56], [-3.64, 4.2, 24.53], [-5.45, 3.15, 25.96], [-5.45, 5.25, 27.4], [-10.89, 4.18, 6.92], [-1.82, 9.42, 8.35], [-10.89, -4.2, 9.79], [-9.07, -5.24, 12.8], [0.0, 0.0, 14.24], [-10.89, -4.19, 15.67], [-9.07, -5.24, 18.69], [0.0, 0.0, 20.12], [-10.89, -4.19, 21.56], [-9.08, -5.22, 24.59], [-0.02, 0.02, 26.01], [-10.92, -4.16, 27.43], [-10.89, -2.1, 6.92], [-1.82, 3.13, 8.35], [-1.82, 5.23, 9.79], [-10.89, -2.1, 12.8], [-1.81, 3.14, 14.24], [-1.81, 5.24, 15.67], [-10.89, -2.1, 18.69], [-1.81, 3.14, 20.12], [-1.81, 5.24, 21.56], [-10.88, -2.07, 24.58], [-1.83, 3.16, 25.97], [-1.85, 5.26, 27.4], [-1.82, 7.33, 6.92], [-3.64, 6.27, 8.35], [-3.63, 8.38, 9.79], [-1.81, 7.33, 12.8], [-3.63, 6.29, 14.24], [-3.63, 8.38, 15.67], [-1.81, 7.33, 18.69], [-3.63, 6.29, 20.12], [-3.63, 8.38, 21.56], [-1.8, 7.36, 24.56], [-3.64, 6.3, 25.95], [-1.84, -1.04, 27.42], [-7.76, 0.09, 46.14], [-9.5, -4.65, 46.84], [-8.6, -3.71, 44.76], [-9.05, -1.32, 44.65], [-8.04, -0.23, 42.67], [-9.58, -4.75, 42.7], [-8.6, -3.7, 40.7], [-9.05, -1.31, 40.7], [-8.06, -0.25, 38.72], [-9.6, -4.77, 38.72], [-8.6, -3.7, 36.73], [-9.05, -1.31, 36.73], [-8.05, -0.24, 34.77], [-9.58, -4.76, 34.74], [-8.6, -3.72, 32.69], [-9.05, -1.32, 32.78], [-7.77, 0.08, 31.27], [-9.48, -4.65, 30.6], [-0.87, 1.98, 46.14], [-4.41, 6.67, 46.84], [-3.52, 7.61, 44.76], [-2.16, 0.57, 44.65], [-1.15, 1.65, 42.67], [-4.49, 6.56, 42.7], [-3.52, 7.61, 40.7], [-2.16, 0.57, 40.7], [-1.16, 1.64, 38.72], [-4.51, 6.55, 38.72], [-3.52, 7.61, 36.73], [-2.16, 0.57, 36.73], [-1.15, 1.65, 34.77], [-4.5, 6.56, 34.74], [-3.53, 7.6, 32.69], [-2.16, 0.57, 32.78], [-0.86, 1.96, 31.28], [-4.4, 6.68, 30.59], [-4.86, -2.42, 46.14], [-8.41, 2.27, 46.84], [-7.52, 3.21, 44.76], [-7.96, 5.6, 44.65], [-5.14, -2.75, 42.67], [-8.49, 2.16, 42.7], [-7.51, 3.21, 40.7], [-7.96, 5.6, 40.7], [-5.15, -2.76, 38.72], [-8.51, 2.15, 38.72], [-7.51, 3.21, 36.73], [-7.96, 5.6, 36.73], [-5.14, -2.76, 34.77], [-8.49, 2.16, 34.74], [-7.52, 3.2, 32.69], [-7.96, 5.6, 32.78], [-4.86, -2.42, 31.27], [-8.41, 2.27, 30.6], [-10.67, 2.61, 46.14], [-1.51, 4.16, 46.84], [-11.51, -1.2, 44.76], [-11.96, 1.2, 44.65], [-10.95, 2.28, 42.67], [-1.59, 4.05, 42.7], [-11.5, -1.19, 40.7], [-11.96, 1.2, 40.7], [-10.96, 2.27, 38.72], [-1.61, 4.03, 38.72], [-11.5, -1.19, 36.73], [-11.96, 1.2, 36.73], [-10.95, 2.27, 34.76], [-1.59, 4.04, 34.74], [-11.51, -1.21, 32.69], [-11.96, 1.19, 32.77], [-10.68, 2.59, 31.26], [-1.5, 4.14, 30.61], [-3.77, 4.49, 46.14], [-5.5, -0.25, 46.84], [-4.61, 0.69, 44.76], [-5.06, 3.08, 44.65], [-4.05, 4.17, 42.67], [-5.58, -0.35, 42.7], [-4.61, 0.7, 40.7], [-5.06, 3.09, 40.7], [-4.06, 4.16, 38.72], [-5.6, -0.37, 38.72], [-4.61, 0.7, 36.73], [-5.06, 3.09, 36.73], [-4.05, 4.17, 34.77], [-5.59, -0.36, 34.75], [-4.62, 0.7, 32.71], [-5.06, 3.09, 32.78], [-3.77, 4.49, 31.28], [-5.49, -0.21, 30.62]], "relaxed_positions_A": [[-7.26, -2.1, 6.92], [-9.08, -3.16, 8.35], [-9.08, -1.06, 9.79], [-7.26, -2.1, 12.8], [-9.07, -3.14, 14.24], [-9.07, -1.05, 15.67], [-7.26, -2.1, 18.69], [-9.07, -3.14, 20.12], [-9.07, -1.05, 21.56], [-7.29, -2.09, 24.55], [-9.08, -3.13, 26.02], [-9.07, -1.03, 27.46], [-9.08, 1.04, 6.92], [-10.89, -0.01, 8.35], [-10.89, 2.09, 9.79], [-9.07, 1.05, 12.8], [-10.89, 0.0, 14.24], [-10.89, 2.1, 15.67], [-9.07, 1.05, 18.69], [-10.89, 0.0, 20.12], [-10.89, 2.1, 21.56], [-9.1, 1.06, 24.56], [-10.9, 0.01, 26.02], [-10.9, 2.11, 27.46], [-5.45, 7.33, 6.92], [-7.27, 6.27, 8.35], [-5.45, -1.06, 9.79], [-3.63, -2.1, 12.8], [-7.26, 6.29, 14.24], [-5.44, -1.05, 15.67], [-3.63, -2.1, 18.69], [-7.26, 6.29, 20.12], [-5.44, -1.05, 21.56], [-3.63, -2.09, 24.52], [-5.45, -3.14, 25.96], [-5.45, -1.05, 27.38], [-5.45, 1.04, 6.92], [-7.27, -0.01, 8.35], [-7.26, 2.09, 9.79], [-5.44, 1.05, 12.8], [-7.26, 0.0, 14.24], [-7.26, 2.1, 15.67], [-5.44, 1.05, 18.69], [-7.26, 0.0, 20.12], [-7.26, 2.1, 21.56], [-5.45, 1.06, 24.53], [-7.26, 0.01, 25.97], [-7.25, 2.1, 27.41], [-7.26, 4.18, 6.92], [-9.08, 3.13, 8.35], [-9.08, 5.23, 9.79], [-7.26, 4.19, 12.8], [-9.07, 3.14, 14.24], [-9.07, 5.24, 15.67], [-7.26, 4.19, 18.69], [-9.07, 3.14, 20.12], [-9.07, 5.24, 21.56], [-7.28, 4.19, 24.54], [-9.08, 3.15, 26.01], [-7.25, -4.18, 27.44], [-1.82, 1.04, 6.92], [-3.64, -0.01, 8.35], [-3.63, 2.09, 9.79], [-1.81, 1.05, 12.8], [-3.63, 0.0, 14.24], [-3.63, 2.1, 15.67], [-1.81, 1.05, 18.69], [-3.63, 0.0, 20.12], [-3.63, 2.1, 21.56], [-1.81, 1.06, 24.54], [-3.64, 0.01, 25.96], [-3.64, 2.1, 27.42], [-3.63, 4.18, 6.92], [-5.45, 3.13, 8.35], [-5.45, 5.23, 9.79], [-3.63, 4.19, 12.8], [-5.44, 3.14, 14.24], [-5.44, 5.24, 15.67], [-3.63, 4.19, 18.69], [-5.44, 3.14, 20.12], [-5.44, 5.24, 21.56], [-3.64, 4.2, 24.53], [-5.45, 3.15, 25.97], [-5.45, 5.25, 27.4], [-10.89, 4.18, 6.92], [-1.82, 9.42, 8.35], [-10.89, -4.2, 9.79], [-9.07, -5.24, 12.8], [0.0, 0.0, 14.24], [-10.89, -4.19, 15.67], [-9.07, -5.24, 18.69], [0.0, 0.0, 20.12], [-10.89, -4.19, 21.56], [-9.08, -5.22, 24.58], [-0.01, 0.02, 26.0], [-10.92, -4.17, 27.43], [-10.89, -2.1, 6.92], [-1.82, 3.13, 8.35], [-1.82, 5.23, 9.79], [-10.89, -2.1, 12.8], [-1.81, 3.14, 14.24], [-1.81, 5.24, 15.67], [-10.89, -2.1, 18.69], [-1.81, 3.14, 20.12], [-1.81, 5.24, 21.56], [-10.88, -2.07, 24.57], [-1.83, 3.16, 25.97], [-1.84, 5.26, 27.41], [-1.82, 7.33, 6.92], [-3.64, 6.27, 8.35], [-3.63, 8.38, 9.79], [-1.81, 7.33, 12.8], [-3.63, 6.29, 14.24], [-3.63, 8.38, 15.67], [-1.81, 7.33, 18.69], [-3.63, 6.29, 20.12], [-3.63, 8.38, 21.56], [-1.81, 7.36, 24.56], [-3.64, 6.3, 25.96], [-1.83, -1.04, 27.42], [-7.75, 0.1, 46.15], [-9.49, -4.64, 46.85], [-8.6, -3.71, 44.77], [-9.04, -1.31, 44.66], [-8.03, -0.23, 42.68], [-9.57, -4.75, 42.71], [-8.59, -3.7, 40.72], [-9.04, -1.31, 40.72], [-8.05, -0.24, 38.73], [-9.59, -4.76, 38.73], [-8.59, -3.7, 36.75], [-9.04, -1.31, 36.75], [-8.04, -0.24, 34.78], [-9.57, -4.75, 34.74], [-8.6, -3.72, 32.7], [-9.06, -1.33, 32.78], [-7.78, 0.07, 31.28], [-9.49, -4.65, 30.6], [-0.86, 1.98, 46.15], [-4.41, 6.67, 46.85], [-3.51, 7.61, 44.77], [-2.15, 0.57, 44.66], [-1.14, 1.66, 42.68], [-4.49, 6.57, 42.71], [-3.51, 7.62, 40.72], [-2.15, 0.58, 40.72], [-1.15, 1.65, 38.73], [-4.51, 6.55, 38.73], [-3.51, 7.62, 36.75], [-2.15, 0.58, 36.75], [-1.14, 1.65, 34.78], [-4.49, 6.57, 34.75], [-3.53, 7.6, 32.7], [-2.16, 0.56, 32.79], [-0.86, 1.95, 31.29], [-4.41, 6.66, 30.6], [-4.85, -2.42, 46.15], [-8.4, 2.27, 46.85], [-7.51, 3.21, 44.77], [-7.95, 5.6, 44.66], [-5.13, -2.74, 42.68], [-8.48, 2.17, 42.71], [-7.5, 3.22, 40.72], [-7.95, 5.61, 40.72], [-5.14, -2.76, 38.73], [-8.5, 2.15, 38.73], [-7.5, 3.22, 36.75], [-7.95, 5.61, 36.75], [-5.14, -2.75, 34.78], [-8.49, 2.16, 34.75], [-7.52, 3.2, 32.7], [-7.96, 5.6, 32.78], [-4.86, -2.43, 31.28], [-8.41, 2.27, 30.61], [-10.66, 2.61, 46.15], [-1.5, 4.16, 46.85], [-11.5, -1.19, 44.77], [-11.95, 1.2, 44.66], [-10.94, 2.28, 42.68], [-1.58, 4.05, 42.71], [-11.5, -1.18, 40.72], [-11.95, 1.21, 40.72], [-10.95, 2.27, 38.73], [-1.6, 4.04, 38.73], [-11.5, -1.18, 36.75], [-11.95, 1.21, 36.75], [-10.95, 2.28, 34.77], [-1.59, 4.05, 34.75], [-11.51, -1.2, 32.7], [-11.96, 1.19, 32.78], [-10.69, 2.58, 31.27], [-1.5, 4.13, 30.62], [-3.76, 4.5, 46.15], [-5.49, -0.24, 46.85], [-4.6, 0.7, 44.77], [-5.05, 3.09, 44.66], [-4.04, 4.17, 42.68], [-5.57, -0.35, 42.71], [-4.6, 0.7, 40.72], [-5.05, 3.09, 40.72], [-4.05, 4.16, 38.73], [-5.59, -0.36, 38.73], [-4.6, 0.7, 36.75], [-5.05, 3.09, 36.75], [-4.05, 4.17, 34.78], [-5.58, -0.35, 34.75], [-4.61, 0.7, 32.72], [-5.07, 3.09, 32.79], [-3.78, 4.47, 31.28], [-5.5, -0.23, 30.62]], "largest_force_eV_per_A": 0.015}, "run_times": ["structure search with the learned potential PET-MAD and D3 (210 atoms): 367 s on 16 vCPUs (AMD EPYC).", "r²SCAN+rVV10 potentials and edges of a bulk crystal in our DFT code, 2 runs (2 to 3 atoms): 4 to 5 s each on 16 vCPUs (AMD EPYC).", "HSE06 band edges of a bulk crystal in our DFT code, 2 runs (2 to 3 atoms): 6 to 8 s each on 16 vCPUs (AMD EPYC).", "r²SCAN+rVV10 relaxation of a slab in our DFT code, 3 runs (90 to 210 atoms): 34 to 345 s each on 16 vCPUs (AMD EPYC).", "r²SCAN+rVV10 single point of a slab in our DFT code, 3 runs (90 to 210 atoms): 54 to 363 s each on 16 vCPUs (AMD EPYC)."]}